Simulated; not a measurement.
{"film": "amorphous In–Ga–Zn oxide (In:Ga:Zn = 2:1:3)", "defect": "a doubly ionised oxygen vacancy", "series": "Oxygen vacancies in whole cells of amorphous In–Ga–Zn oxides, from film to film", "method": "Plane-wave PAW DFT in our DFT code, at the one k-point (¼, ¼, ¼) and at the film's own fixed lattice. r²SCAN found the structures, with the middle of a smooth cutoff at 330 eV in the searches and then at 540 eV. HSE06, DD-PBE0 and HISS are single points at those structures, at 510 eV. DD-PBE0 has 1/ε∞ = 0.26 of exact exchange, by the film's calculated ε∞, and HISS is a double range-separated hybrid. An even number of electrons was relaxed without spin, and then tested for a lower magnetic state in r²SCAN, but not in the hybrids. \"HSE06, relaxed\" has each structure converged again in HSE06. The search alone was at the k-point (½, ½, ½). A site is named by the metals about its O in the perfect film. A vacancy's site is the O's place that is left over when all O are matched to those by the least movement. The vacancy was relaxed at every O, and again with each near O halfway into it. Further starts came from a learned potential, which relaxed nine hard shakes at every O, and annealed the 16 lowest sites for 16 ps at up to 900 K. The neutral vacancy was relaxed at every O and about the lowest ionised forms, with metals drawn together, but had no anneal of its own, which may raise the level. A neutral form counts only if it keeps its electrons, though one that gives them to the conduction band may lie lower. A minimum or a hop wasn't kept if its atoms that move over 0.5 Å (16 or more, for a neutral form) form a chain across the cell, and so join their own images. A glass can relax for good when it's disturbed. So at low or limiting minima the defect was undone and the film relaxed, and any gain of over 0.05 eV was added back there, and at each minimum that is nearer to that film than to the first. That test can miss a gain, so a low site may still owe some of its depth to one. It can also find a gain that a form hadn't taken, which puts that form too high. A vacancy's O was put back in its own place and in other holes, 24 of them for the lowest sites. Hops between those minima were then tried in rounds, the likeliest to carry the flow first, by nudged elastic bands, and each saddle was converged and relaxed down both sides. It gets the lesser of their gains, and lies no lower than either. A converged elastic band also joins its own ends, at its top, and a low one that failed to was run longer, with twice the images. A band can step over a narrow saddle or a gain, or pass through a minimum or a hop that spans the cell, and so may join its ends too low. A minimum's chain across the cell was counted from the first film. But once the search had ended, up to two refused minima of charge +2 were tested further, if they lay over 0.05 eV under the lowest and had no chain as counted from a film that had relaxed for good. Each was kept if it stayed that low after more tests for a gain, and also after allowing for its change against plain vacancies in a cell four times as large. A gain that those tests found was also added back at any kept minimum that is nearer to its film than to every earlier one. The long-range barrier is the top of the lowest way that was found from a site to its own periodic image, over the cell's lowest site, without the zero-point energy. The diffusivity D is that of one defect in equilibrium on the whole periodic network, as the mean of three axes. The search aims at the lowest way in any direction, so D is often that of one channel, which repeats from cell to cell. Rates are from harmonic transition-state theory with quantum modes and no thermal expansion, times Skodje and Truhlar's tunnelling factor for a parabolic barrier. A prefactor is one saddle's rate divided by exp(−barrier/kT), so it includes the zero-point energy, which the barrier leaves out. Every method's rate has r²SCAN's prefactor, in which any other mode within 15 cm⁻¹ of zero counts as 15. The modes are the whole cell's, at the search's settings. A site's share of the time includes its vibrations' free energy, and a rate from the lowest site counts only for that site's share. Only the sites and saddles that matter most were converged at 540 eV, and have their own hybrids and modes. The rest keep the search's energies, moved as those moved on average, though a hybrid can reorder them by a few tenths of an eV. A linear fit of ours, of the hybrids' energies to interatomic distances, then picked any further minima of charge +2 that a hybrid might put under the lowest, and up to three of those were converged too. One was passed over if it lay in another relaxed film, or if its own or a neighbour's undoing showed a gain in r²SCAN, or by that fit one of over half its depth in a hybrid. No value is the fit's. It also picked saddles to converge, where their assumed heights made a hybrid's way across seem too low or too high. A step's free energy is never taken as lower than that of either end. Where unconverged minima more than halved D in that way, the weightiest were converged too. A missed hop would make D too low, and a missed deeper site too high. A real film also has rarer and deeper sites than one cell, and other defects that trap, so fewer defects should move more slowly there. A formation energy has the Fermi level at the same method's conduction edge, with the atoms at rest, counts O from ½O₂ and H from ½H₂, and has Kumagai and Oba's correction for a charge's images, as the mean over the cell's converged structures at that charge. The level is the Fermi level at which the lowest forms that were found at the two charges tie, wherever they lie in the cell. It's counted from that edge, so one in the gap is negative. D is the vacancy's, as the net flow of O that it carries, and not a tracer's. D at the edge is for the Fermi level at the conduction edge, if the ionised vacancy freely becomes the cell's lowest neutral one, which is assumed not to move. That one's hops would raise it, and a lower neutral form would lower it. It leaves out the charge +1, and the change in vibrations between those two. In, Ga and Zn count as bonded to O within 2.65, 2.35 and 2.5 Å, and to H within 2.45, 2.2 and 2.25. A bond to O is broken or made if it passes that by 0.15 Å on both sides.", "film's_making": "The film is modelled by 7 cubic, periodic and stoichiometric cells of 162 atoms, with no surface and no hydrogen of their own. A learned potential cooled each from a melt, at 10 K/ps from 1,900 to 700 K, at no pressure. 3 more of this film's cells were dropped for beginning to crystallise. r²SCAN relaxed the cells to zero pressure, though a cube keeps a shear stress of about 1 GPa, and aged them: it put a vacancy (neutral, and +2) or a proton at each O, or a hydride beside each metal atom, relaxed, undid that and relaxed again, and kept any form that was over 0.04 eV lower with no O–O or metal–metal bond. A wider search can still find lower ones. A sputtered or ALD film isn't made so, and its structure may differ.", "known_errors": "An ionised vacancy's change fills much of so small a cell, so one cell's figures are rough. In six cells of different compositions, r²SCAN's search went on with more starts at every O, about 65% more hops and a longer anneal at 1,000 K. That found a lower way across in three, by 0.10 to 0.32 eV, and moved the barrier by 0.13 eV (root mean square; 9%) and D at 300 °C by 0.9 of a decade. In 12 cells the lowest site and the two weightiest saddles were converged again in a cell eight times as large, in r²SCAN at the lower cutoff and with no new search. The heights of 19 saddles moved by 0.27 eV (root mean square; 19% of the mean barrier), and by up to 0.8, while 5 didn't converge. None of those cells was of lowered density. A minimum that is nearer to several relaxed films than to the first takes the greatest of their gains, which may be too much. At the search's own sites every method takes r²SCAN's gain, which the lowest has in about a third of the cells. Some of a site's depth in a hybrid may be a gain of the film's that r²SCAN lacks. The remaining tests were of single hops in such films. At the full cutoff and with opposite finite differences, 12 hops' r²SCAN prefactors moved by 0.08 of a decade (root mean square; 20%), but the harmonic approximation itself wasn't tested. At the same structures, 31 r²SCAN barriers differed in VASP by 0.05 eV (root mean square; 6%). Against the RPA at the same structures, 36 barriers of defects with H were on average 12% lower in r²SCAN, and 7 to 8% in HSE06 and DD-PBE0, while HISS's scattered by 12%. For 24 of bare vacancies, the root mean square difference was 5% in HSE06 and DD-PBE0, 10% in r²SCAN and 14% in HISS.", "lab_check": "We found no measured barrier or rate that is known to be this defect's, so these values are unchecked. Models of films' anneals and transistors' drift that were built on like calculations have missed their tests against measurements.", "cell": {"name": "cell 7", "atoms": "In24 Ga12 Zn36 O90", "side_Å": 12.76, "film's_density_g/cm³": 6.06, "defects_per_cm³": "5e+20"}, "search": "677 relaxations and 675 tried hops gave 499 minima and 289 saddles that were kept. Of those, 7 sites and 10 tops were converged at 540 eV and kept, which in r²SCAN at 300 °C have 99% of the defect's time and 95% of the resistance. The main ones are given.", "lowest_sites": [{"site": "O 153 (Ga2Zn2)", "film's_change": {"furthest_move": "O by 1.23 Å", "move_over_0.5_Å": "11 O and 6 Zn", "bonds_broken": "7 Zn–O", "bonds_made": "2 In–O, 2 Ga–O and 7 Zn–O"}, "over_the_lowest_eV": {"r²SCAN": 0.0, "HSE06": 0.03, "DD-PBE0": 0.06, "HISS": 0.49, "HSE06, relaxed": 0.04}, "share_of_the_defect's_time_in_r²SCAN": {"100 °C": "95%", "400 °C": "73%"}}, {"site": "O 153 (Ga2Zn2)", "film's_change": {"furthest_move": "O by 1.19 Å", "move_over_0.5_Å": "9 O and 4 Zn", "bonds_broken": "1 In–O and 5 Zn–O", "bonds_made": "2 In–O, 2 Ga–O and 4 Zn–O"}, "over_the_lowest_eV": {"r²SCAN": 0.09, "HSE06": 0.04, "DD-PBE0": 0.06, "HISS": 0.34, "HSE06, relaxed": 0.03}, "share_of_the_defect's_time_in_r²SCAN": {"100 °C": "5%", "400 °C": "19%"}}, {"site": "O 151 (GaZn3)", "film's_change": {"furthest_move": "Zn by 0.84 Å", "move_over_0.5_Å": "2 Zn and 2 O", "bonds_broken": "1 Zn–O", "bonds_made": "2 Zn–O"}, "over_the_lowest_eV": {"r²SCAN": 0.15, "HSE06": 0.0, "DD-PBE0": 0.0, "HISS": 0.0, "HSE06, relaxed": 0.0}, "share_of_the_defect's_time_in_r²SCAN": {"100 °C": "0%", "400 °C": "1%"}}, {"site": "O 153 (Ga2Zn2)", "film's_change": {"furthest_move": "Zn by 1.02 Å", "move_over_0.5_Å": "1 Zn, 1 Ga and 1 O", "bonds_broken": "1 Zn–O", "bonds_made": "1 Ga–O and 1 Zn–O"}, "over_the_lowest_eV": {"r²SCAN": 0.16, "HSE06": 0.01, "DD-PBE0": 0.02, "HISS": 0.08, "HSE06, relaxed": 0.0}, "share_of_the_defect's_time_in_r²SCAN": {"100 °C": "0%", "400 °C": "1%"}}, {"site": "O 153 (Ga2Zn2)", "film's_change": {"furthest_move": "O by 1.20 Å", "move_over_0.5_Å": "6 O, 5 Zn, 1 Ga and 2 In", "bonds_broken": "1 In–O and 3 Zn–O", "bonds_made": "2 In–O, 1 Ga–O and 3 Zn–O"}, "over_the_lowest_eV": {"r²SCAN": 0.2, "HSE06": 0.0, "DD-PBE0": 0.0, "HISS": 0.0, "HSE06, relaxed": 0.0}, "share_of_the_defect's_time_in_r²SCAN": {"100 °C": "0%", "400 °C": "0%"}}], "lowest_way_across_in_r²SCAN": {"steps": 12, "sites": "O 109 (In2GaZn), O 134 (InGaZn), O 73 (InZn2), O 153 (Ga2Zn2), O 95 (In2Zn2), O 143 (Zn4), O 95 (In2Zn2), O 119 (In2Zn), O 109 (In2GaZn)"}, "limiting_steps": [{"step": "O moves into the vacancy", "top": "a saddle", "sites": ["Ga2Zn2", "Zn4"], "O_moves_Å": 2.25, "film's_change": {"furthest_move": "O by 2.25 Å", "move_over_0.5_Å": "5 O and 1 Ga", "bonds_broken": "1 In–O, 1 Ga–O and 3 Zn–O", "bonds_made": "1 Ga–O and 4 Zn–O"}, "moving_O's_metals": "Ga at 1.85 Å (4 O), Ga at 1.86 Å (4 O), Zn at 2.24 Å (5 O), Zn at 2.32 Å (5 O)", "atoms_within_3.5_Å_of_the_moving_O_xyz": "O 0.00 0.00 0.00; Ga 0.03 -0.37 -1.81; Ga -1.42 0.56 1.07; Zn 1.93 -0.17 1.11; Zn -0.32 -2.19 0.70; O 1.55 -2.00 0.57; O -2.46 -1.02 0.93; O -0.99 1.02 -2.51; O -0.95 0.37 2.82; O -2.23 2.04 0.39; O -0.58 -2.03 -2.40; O 1.83 -0.98 -2.44; O 2.19 1.80 1.66; Zn -3.22 -0.96 -0.81; Zn 1.02 3.22 0.92; Zn 2.91 -1.78 -0.77", "imaginary_wavenumber_cm⁻¹": 60, "over_the_lowest_site_eV": {"r²SCAN": 1.52, "HSE06": 1.56, "DD-PBE0": 1.61, "HISS": 2.09, "HSE06, relaxed": 1.57}, "prefactor_from_r²SCAN's_lowest_site_THz": {"100 °C": 160.0, "200 °C": 170.0, "300 °C": 170.0, "400 °C": 180.0}, "share_of_the_network's_resistance_in_r²SCAN": {"100 °C": "60%", "400 °C": "69%"}}, {"step": "O moves into the vacancy", "top": "a saddle", "sites": ["In2Ga", "In2GaZn"], "O_moves_Å": 2.16, "film's_change": {"furthest_move": "O by 2.16 Å", "move_over_0.5_Å": "2 O, 1 In and 1 Ga", "bonds_broken": "1 In–O and 1 Zn–O", "bonds_made": "1 In–O"}, "moving_O's_metals": "Ga at 1.82 Å (4 O), In at 2.05 Å (5 O), In at 2.20 Å (6 O)", "atoms_within_3.5_Å_of_the_moving_O_xyz": "O 0.00 0.00 0.00; Ga -1.18 0.38 -1.34; In 0.78 0.16 1.89; In 1.76 -0.05 -1.33; O 2.52 0.21 0.63; O -0.08 -0.36 -2.57; O -2.70 0.40 -0.33; Zn -2.47 0.39 1.67; O -0.96 1.39 2.58; O 1.97 -2.22 -0.95; In 0.27 -3.15 -0.07; O 0.29 -1.82 2.70; O -1.58 2.17 -2.13", "imaginary_wavenumber_cm⁻¹": 107, "over_the_lowest_site_eV": {"r²SCAN": 1.39, "HSE06": 1.29, "DD-PBE0": 1.32, "HISS": 1.58, "HSE06, relaxed": 1.29}, "prefactor_from_r²SCAN's_lowest_site_THz": {"100 °C": 1.5, "200 °C": 2.1, "300 °C": 2.6, "400 °C": 2.8}, "share_of_the_network's_resistance_in_r²SCAN": {"100 °C": "30%", "400 °C": "10%"}}, {"step": "the film rearranges about the defect", "top": "a saddle", "sites": ["In2GaZn"], "O_moves_Å": 0.89, "film's_change": {"furthest_move": "O by 0.89 Å", "move_over_0.5_Å": "1 O, 1 Ga and 1 In", "bonds_broken": "1 In–O and 1 Ga–O", "bonds_made": "2 In–O, 2 Ga–O and 1 Zn–O"}, "moving_O's_metals": "Zn at 1.95 Å (4 O), Zn at 2.02 Å (5 O), In at 2.09 Å (6 O)", "atoms_within_3.5_Å_of_the_moving_O_xyz": "O 0.00 0.00 0.00; Zn 1.57 -1.16 -0.02; Zn -0.31 -0.43 1.95; In -1.00 1.81 -0.32; Ga 0.68 0.54 -2.64; O -0.91 -2.38 1.47; O 1.10 2.75 0.24; O 1.79 -1.53 -1.92; O 3.03 0.00 0.67; O -0.70 1.81 -2.47; O 0.45 1.57 2.77; O -2.97 0.84 -0.90; O 2.30 1.25 -2.26; O -2.20 2.27 1.43", "imaginary_wavenumber_cm⁻¹": 88, "over_the_lowest_site_eV": {"r²SCAN": 1.48, "HSE06": 1.51, "DD-PBE0": 1.55, "HISS": 1.98}, "prefactor_from_r²SCAN's_lowest_site_THz": {"100 °C": 140.0, "200 °C": 140.0, "300 °C": 140.0, "400 °C": 150.0}, "share_of_the_network's_resistance_in_r²SCAN": {"100 °C": "4%", "400 °C": "1%"}, "notes": ["Here, a run in relaxed HSE06 failed."]}, {"step": "O moves into the vacancy", "top": "a saddle", "sites": ["In2Zn2", "In3Zn"], "O_moves_Å": 2.75, "film's_change": {"furthest_move": "O by 2.75 Å", "move_over_0.5_Å": "6 O and 1 Zn", "bonds_broken": "2 In–O, 1 Ga–O and 4 Zn–O", "bonds_made": "2 In–O, 1 Ga–O and 3 Zn–O"}, "moving_O's_metals": "Ga at 1.91 Å (5 O), Zn at 2.00 Å (4 O), In at 2.09 Å (5 O)", "atoms_within_3.5_Å_of_the_moving_O_xyz": "O 0.00 0.00 0.00; Ga -1.18 0.97 1.15; Zn 1.36 0.18 1.46; In 1.29 -0.59 -1.53; Zn -0.74 1.80 -1.60; O -2.30 1.12 -0.71; O 0.34 1.63 2.10; O 2.75 -0.08 0.04; O -0.27 -1.77 -2.29; O -1.96 -0.36 2.18; O 1.11 1.28 -2.46; O 1.87 -1.53 2.32; O 0.17 3.33 -0.68; O -2.46 -2.41 -0.32", "imaginary_wavenumber_cm⁻¹": 61, "over_the_lowest_site_eV": {"r²SCAN": 1.56, "HSE06": 1.48, "DD-PBE0": 1.52, "HISS": 1.91, "HSE06, relaxed": 1.48}, "prefactor_from_r²SCAN's_lowest_site_THz": {"100 °C": 11.0, "200 °C": 14.0, "300 °C": 16.0, "400 °C": 17.0}, "share_of_the_network's_resistance_in_r²SCAN": {"100 °C": "1%", "400 °C": "4%"}, "sets_the_barrier_in": ["HSE06", "DD-PBE0", "HISS", "HSE06, relaxed"]}, {"step": "the film rearranges about the defect", "top": "a saddle", "sites": ["In2GaZn"], "O_moves_Å": 1.04, "film's_change": {"furthest_move": "O by 1.04 Å", "move_over_0.5_Å": "2 O", "bonds_broken": "2 In–O, 1 Ga–O and 1 Zn–O", "bonds_made": "1 Ga–O"}, "moving_O's_metals": "Zn at 1.94 Å (4 O), Zn at 2.09 Å (5 O), In at 2.10 Å (6 O)", "atoms_within_3.5_Å_of_the_moving_O_xyz": "O 0.00 0.00 0.00; Zn 1.58 -1.13 0.01; Zn -0.27 -0.33 2.04; In -0.98 1.82 -0.36; Ga 0.74 0.38 -2.49; O 1.69 -1.45 -1.95; O 1.12 2.74 0.19; O -0.60 1.78 -2.49; O 3.06 0.02 0.65; O -0.74 -2.24 2.11; O -2.94 0.86 -0.96; O 0.43 1.68 2.75; O -2.20 2.34 1.36; O 2.35 1.22 -2.27", "imaginary_wavenumber_cm⁻¹": 86, "over_the_lowest_site_eV": {"r²SCAN": 1.45, "HSE06": 1.46, "DD-PBE0": 1.49, "HISS": 1.85, "HSE06, relaxed": 1.46}, "prefactor_from_r²SCAN's_lowest_site_THz": {"100 °C": 28.0, "200 °C": 33.0, "300 °C": 36.0, "400 °C": 38.0}, "share_of_the_network's_resistance_in_r²SCAN": {"100 °C": "0%", "400 °C": "0%"}, "sets_the_barrier_in": ["r²SCAN"]}], "long-range_barrier_eV": {"r²SCAN": 1.45, "HSE06": 1.49, "DD-PBE0": 1.52, "HISS": 1.91, "HSE06, relaxed": 1.48}, "its_range_across_methods": {"eV": 0.46, "percent_of_their_mean": 29}, "that_barrier_plus_the_lowest_site's_formation_energy_eV": {"r²SCAN": 3.3, "HSE06": 3.64, "DD-PBE0": 4.36, "HISS": 4.87, "HSE06, relaxed": 3.7}, "plainly_relaxed_vacancies_over_the_lowest_site_in_r²SCAN_eV": {"least": 0.14, "median": 1.52}, "level_(+2/0)_between_the_lowest_forms,_from_the_conduction_edge_eV": {"r²SCAN": 0.48, "HSE06": 0.21, "DD-PBE0": -0.12, "HISS": -0.03, "HSE06, relaxed": 0.17}, "diffusivity": {"100 °C": {"log10_of_D_in_cm²/s": {"r²SCAN": -20.4, "HSE06": -20.2, "DD-PBE0": -20.4, "HISS": -25.1, "HSE06, relaxed": -20.2}, "range_in_decades": 4.9, "log10_of_D_at_the_edge": {"r²SCAN": -20.4, "HSE06": -20.2, "DD-PBE0": -22.7, "HISS": -25.7, "HSE06, relaxed": -20.2}}, "200 °C": {"log10_of_D_in_cm²/s": {"r²SCAN": -16.2, "HSE06": -16.1, "DD-PBE0": -16.3, "HISS": -19.8, "HSE06, relaxed": -16.1}, "range_in_decades": 3.7, "log10_of_D_at_the_edge": {"r²SCAN": -16.2, "HSE06": -16.1, "DD-PBE0": -17.9, "HISS": -20.3, "HSE06, relaxed": -16.1}}, "300 °C": {"log10_of_D_in_cm²/s": {"r²SCAN": -13.4, "HSE06": -13.5, "DD-PBE0": -13.6, "HISS": -16.4, "HSE06, relaxed": -13.5}, "range_in_decades": 3.0, "log10_of_D_at_the_edge": {"r²SCAN": -13.4, "HSE06": -13.5, "HSE06, relaxed": -13.5}}, "400 °C": {"log10_of_D_in_cm²/s": {"r²SCAN": -11.4, "HSE06": -11.6, "DD-PBE0": -11.8, "HISS": -14.0, "HSE06, relaxed": -11.6}, "range_in_decades": 2.6, "log10_of_D_at_the_edge": {"r²SCAN": -11.4, "HSE06": -11.6, "DD-PBE0": -12.6, "HISS": -14.3, "HSE06, relaxed": -11.6}}}, "Arrhenius_fit_of_D": {"activation_energy_eV": {"r²SCAN": 1.5, "HSE06": 1.43, "DD-PBE0": 1.43, "HISS": 1.84, "HSE06, relaxed": 1.42}, "log10_of_D0_in_cm²/s": {"r²SCAN": -0.2, "HSE06": -0.9, "DD-PBE0": -1.0, "HISS": -0.2, "HSE06, relaxed": -1.0}}, "notes": ["The defect was undone at 44 minima of charge +2, and the film gained under 0.05 eV at each.", "At 1 of the converged sites and tops the run in relaxed HSE06 failed or moved away, so the HSE06 single point stands in, plus the others' mean change on relaxing."], "run_times": ["rough r²SCAN relaxations of a search, in our DFT code, 183 runs (162 atoms): 8 to 36 s each on one H200.", "rough r²SCAN searches for saddles, from guesses or nudged elastic bands, with their descents, in our DFT code, 221 runs (161 atoms): 26 to 141 s each on one H200.", "rough r²SCAN searches for saddles, from guesses or nudged elastic bands, with their descents, in our DFT code, 4 runs (161 atoms): 38 to 74 s each on one H100.", "rough r²SCAN nudged elastic bands with twice the images, and their saddles and descents, in our DFT code, 10 runs (161 atoms): 27 to 75 s each on one H200.", "rough r²SCAN relaxations of a search, in our DFT code (162 atoms): 23 s on one H100.", "r²SCAN relaxation and single point, in our DFT code, 7 runs (161 atoms): 11 to 19 s each on one H200.", "single points in HSE06, DD-PBE0, HISS, with the search for lower states, in our DFT code, 17 runs (161 atoms): 35 to 44 s each on one H200.", "HSE06 relaxation and single point, in our DFT code, 7 runs (161 atoms): 19 to 20 s each on one H200.", "the whole cell's rough r²SCAN force constants, by finite differences, in our DFT code, 16 runs (161 atoms): 102 to 138 s each on one H200.", "r²SCAN saddle search and single point, in our DFT code, 10 runs (161 atoms): 12 to 15 s each on one H200.", "HSE06 saddle search and single point, in our DFT code, 9 runs (161 atoms): 24 to 29 s each on one H200.", "the whole cell's rough r²SCAN force constants, by finite differences, in our DFT code (161 atoms): 124 s on one H100.", "the molecule O₂ in each method, in our DFT code (2 atoms): 46 s on one H200."]}